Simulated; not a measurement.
{"formula": "Ra2YOsO6", "space_group": "Fm-3m", "property": "orbital make-up of the electronic states", "method": {"name": "r²SCAN, with Löwdin's projections of the states", "program": "our DFT code", "known_error": "In our tests on 61 crystals, our DFT code and VASP agreed within 0.05 eV on a centre and 1 point on a share nine times in ten, but another choice of orbitals often changes a share by 10 to 60% of itself, and typically moves a centre by 0.1 eV, or by 0.3 for an early metal's d and 0.7 for a metal's p."}, "notes": ["Our DFT code projects the states on free atoms' orbitals, made orthogonal by Löwdin's method, and our own script averages over energy, so counts and shares are approximate.", "A shell's centre is the mean energy of the middle 80% of its filled states, over all its element's atoms, and its marks are the means around their 10% and 90% points. Its count includes its share of the bonds, so a formally empty shell has one too.", "What a shell has below the lowest energy that is counted, as in the 2s bands of N, O and F, is left out, so its count can be short.", "Energies are from the valence-band top, and states are counted down to −12 eV. A shell may have gaps between its marks, so its centre is a mean and needn't be a level. Weight in a distant band can pull a mark far out, and the centre too.", "The shares of the highest filled and the lowest empty state are means over any states that are degenerate with them. Those within 0.3 eV can differ, since a flatter band nearby can outweigh that state.", "The rest of the states lies in shells that aren't named, such as most elements' outer s, or in no orbital, as between the atoms. Most metals' empty p shells aren't projected on, so their neighbours' counts and shares take in part of that weight.", "The empty d shell of Ra is projected on for the shares, and not for the counts.", "The d shells of Ra and Y are wide enough to take in part of the neighbours' states, so their weight in the filled states can be too high.", "These states are calculated without spin–orbit coupling, which would split Os 5d.", "The remaining notes are on the crystal's structure and ground state.", "Nearly all the compounds of Ra from which the hull is built are copies of like elements' compounds, so a missing competing phase is likelier than usual.", "The magnetic orders were compared without spin–orbit coupling, which is strong on Os, and can change which is lowest.", "r²SCAN can choose the wrong magnetic order, or give one to a crystal that really has none."], "caution": "The crystal's structure or ground state is in some doubt; see the notes after the results.", "structure": {"cell": {"a": 8.456}, "sites": [["Ra", "8c", 0.25, 0.25, 0.25], ["Y", "4a", 0, 0, 0], ["Os", "4b", 0.5, 0.5, 0.5], ["O", "24e", 0.266, 0, 0]], "relaxed_in": "r²SCAN", "starting_structure": "a guess, made by putting other elements into another crystal's structure, with its cell estimated from like compounds, by learned potentials and a fit to DFT's volumes"}, "values": {"filled_shells": {"Y 4d": {"electrons_per_atom": 1.4, "centre_eV": -4.05, "lower_mark_eV": -8.4, "upper_mark_eV": -1.6}, "Os 5d": {"electrons_per_atom": 5.3, "centre_eV": -4.4, "lower_mark_eV": -6.3, "upper_mark_eV": -0.3}, "O 2p": {"electrons_per_atom": 5.1, "centre_eV": -3.39, "lower_mark_eV": -6.0, "upper_mark_eV": -1.7}}, "shares_within_0.3_eV_of_the_valence_band_top_percent": {"O 2p": 47, "Os 5d": 46, "Ra 6d": 3, "Y 4d": 2, "the rest": 3}, "shares_within_0.3_eV_of_the_conduction_band_bottom_percent": {"Os 5d": 62, "O 2p": 17, "Y 4d": 14, "Ra 6d": 4, "the rest": 2}, "shares_of_the_highest_filled_state_percent": {"O 2p": 50, "Os 5d": 46, "Ra 6d": 2, "the rest": 1}, "shares_of_the_lowest_empty_state_percent": {"Os 5d": 63, "Y 4d": 17, "O 2p": 12, "Ra 6d": 5, "the rest": 2}}, "ground_state": {"method": "r²SCAN", "program": "our DFT code", "energy_above_hull_meV_per_atom": 0, "magnetic_order": "antiferromagnetic"}, "notes_on_the_results": {"notes": ["The remaining notes are on the crystal's structure and ground state.", "Without a U, the gap in r²SCAN of a compound with moments on an open d shell can be several times too narrow."]}, "run_times": {"this_property": ["Our DFT code, r²SCAN single point with density of states, 2 runs (20 atoms, 100 k-points, 700-point k-mesh for the density of states, spin-polarised): 34 to 49 s each on 16 vCPUs (Intel Xeon).", "Of these, the runs added for the analysis of the shells (methods run: r²SCAN) used 9.1 vCPU-minutes.", "Of these, the runs added for the analysis of the band edges (methods run: r²SCAN) used 13 vCPU-minutes.", "A calculation may also rest on runs that weren't added for it."]}}